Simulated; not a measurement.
{"property": "energy of slip along a plane", "host": "SiC", "host_structure": "6H", "slip": "slip by 1/3[1 -1 0 0] on (0 0 0 1), in the glide set", "series": ["The slip by 1/3[1 -1 0 0] on (0 0 0 1), in the glide set in 6H crystals", "Slip in 6H-SiC"], "definition": "It's the generalised stacking-fault energy: the excess over the perfect crystal, for each unit of area, as the crystal above a plane slips on that below. Its highest value is the unstable fault energy, and isn't a dislocation's Peierls barrier. On the straight path the atoms and the cell relax only along the normal. No atom relaxes along the vector, and the plane keeps its smallest cell, so a lower route may exist. Where the plane has unlike gaps between its layers of atoms, the curve is for one of them, which the structure shows.", "method": "r²SCAN, with plane waves and PAW, in a leaning periodic cell of 24 atoms with no vacuum, and one slip plane in its 30 Å. The learned potential PET-MAD mapped 77 shifts, up to 0.6 Å to either side of the straight path. It found no route over 4% lower, and r²SCAN's top fell by under 2% when it was shaken and freed sideways. The plane waves faded out smoothly about a cutoff of 390 eV, with Gaussian smearing of 0.05 eV, and energies are taken to zero width. It was relaxed on 9×9×1 k-points, and its energy is on 15×15×1. The DFT code's search for lower electronic states ran on each final structure, and included magnetic ones. HSE06, PBEsol and LDA repeated the highest points and the end as single points on r²SCAN's structures, at 390, 390 and 390 eV. The structures were scaled by 1.000 for PBEsol and 0.994 for LDA, which brings the pure host to that functional's own volume. HSE06 took the coarser mesh, and its energies add r²SCAN's change from that to the finer one. There is no spin–orbit coupling, and no vibration or temperature. Neighbours are listed out to 2.30 Å, or to 1.22 times the nearest one's distance if that is more.", "known_errors": "The energy of slip hasn't been checked against measurements. Cells half as long again moved six curves' tops by 0.3% on average. A search on a wider grid, with about four times the points, found no lower unbroken path for any of 20 curves drawn at random.", "geometry_r2SCAN": {"vector_in_the_printed_cells_ang": [0.0, 1.777, 0.0], "its_length_ang": 1.777, "gap_between_the_atomic_planes_ang": 0.627}, "straight_path": {"highest_energy_mJ_per_m2": {"r2SCAN": 3104, "HSE06": 3178, "PBEsol": 2969, "LDA": 3066}, "agreement": "The methods agree on the sign. They span 209, or 7% of their mean size.", "its_share_of_the_vector": 0.5, "steepest_slope_r2SCAN_GPa": 55.6, "curve_r2SCAN": {"share_of_the_vector": [0.1, 0.2, 0.3, 0.4, 0.5, 0.6, 0.7, 0.8, 0.9, 1.0], "energy_mJ_per_m2": [447, 1375, 2286, 2899, 3104, 2883, 2263, 1358, 442, 2.3], "restoring_stress_GPa": [44.29, 55.43, 44.56, 23.31, -0.45, -24.15, -44.53, -54.82, -43.6, 0.0], "expansion_along_the_normal_ang": [0.01, 0.05, 0.08, 0.11, 0.12, 0.1, 0.08, 0.04, 0.01, 0.0], "gap_on_the_mesh_eV": [1.92, 1.0, 0.29, 0.0, 0.0, 0.0, 0.41, 1.08, 1.87, 2.26], "shortest_distance_across_the_plane_ang": ["C–Si 1.82", "C–Si 1.77", "C–Si 1.75", "C–Si 1.74", "C–Si 1.74", "C–Si 1.74", "C–Si 1.75", "C–Si 1.78", "C–Si 1.82", "C–Si 1.89"]}, "at_the_highest_point_r2SCAN": {"on_the_coarser_mesh_mJ_per_m2": 3103, "nearest_inequivalent_atoms": [{"element": "C", "height_ang": -2.89, "neighbours_ang": "4 Si at 1.885", "bader_charge_e": -2.88}, {"element": "Si", "height_ang": -2.26, "neighbours_ang": "1 C at 1.857, 3 C at 1.885", "bader_charge_e": 2.91}, {"element": "C", "height_ang": -0.41, "neighbours_ang": "2 Si at 1.741, 1 Si at 1.857", "bader_charge_e": -2.81}, {"element": "Si", "height_ang": 0.41, "neighbours_ang": "2 C at 1.741, 1 C at 1.864", "bader_charge_e": 2.81}, {"element": "C", "height_ang": 2.27, "neighbours_ang": "1 Si at 1.864, 3 Si at 1.884", "bader_charge_e": -2.91}, {"element": "Si", "height_ang": 2.89, "neighbours_ang": "4 C at 1.883", "bader_charge_e": 2.9}], "cell_ang": [[3.079, 0.0, 0.0], [1.539, 2.666, 0.0], [0.0, 0.889, 30.332]], "atoms_ang": ["Si 3.079 1.777 0.328", "C 3.079 1.777 2.211", "Si 1.539 0.889 2.843", "C 1.539 0.889 4.726", "Si 1.539 2.666 5.362", "C 1.539 2.666 7.252", "Si 1.539 0.889 7.882", "C 1.539 0.889 9.765", "Si 3.079 1.777 10.397", "C 3.079 1.777 12.281", "Si 1.539 2.666 12.910", "C 1.539 2.666 14.768", "Si 3.079 2.666 15.581", "C 3.079 2.666 17.444", "Si 1.539 1.777 18.069", "C 1.539 1.777 19.950", "Si 3.079 0.889 20.587", "C 3.079 0.889 22.476", "Si 1.539 1.777 23.106", "C 1.539 1.777 24.989", "Si 3.079 2.666 25.621", "C 3.079 2.666 27.504", "Si 3.079 0.889 28.141", "C 3.079 0.889 30.030"]}}, "energy_at_the_straight_path's_end_mJ_per_m2": {"r2SCAN": 2.3, "HSE06": 2.0, "PBEsol": 3.0, "LDA": 3.0}, "perfect_crystal_r2SCAN": {"space_group": "P6_3mc (186)", "unstrained_cell_to_which_the_indices_refer": {"a_ang": 3.079, "b_ang": 3.079, "c_ang": 15.107, "alpha": 90.0, "beta": 90.0, "gamma": 120.0}, "bulk_modulus_at_fixed_shape_and_sites_GPa": 227, "unstrained_gap_eV": 2.4, "atoms": [{"element": "Si", "neighbours_ang": "4 C at 1.885", "bader_charge_e": 2.9}, {"element": "C", "neighbours_ang": "4 Si at 1.886", "bader_charge_e": -2.89}, {"element": "C", "neighbours_ang": "4 Si at 1.886", "bader_charge_e": -2.89}, {"element": "Si", "neighbours_ang": "3 C at 1.886, 1 C at 1.894", "bader_charge_e": 2.88}]}, "run_times": ["r²SCAN relaxation of the perfect crystal, in the DFT code (12 atoms): 18 s on 8 vCPUs (AMD EPYC).", "a search of paths of slip on the learned potential PET-MAD (24 atoms): 42 s on 16 vCPUs (AMD EPYC).", "r²SCAN single points of the perfect crystal, in the DFT code (24 atoms): 19 s on 8 vCPUs (AMD EPYC).", "r²SCAN relaxations and single points along a slip, in the DFT code, 2 runs (24 atoms): 136 to 425 s each on 16 vCPUs (Intel Xeon, Intel Xeon 6975P-C).", "HSE06 single points on r²SCAN's structures, in the DFT code (24 atoms): 181 s on 16 vCPUs (Intel Xeon 6975P-C).", "PBEsol search for the perfect crystal's volume, in the DFT code (12 atoms): 4 s on 8 vCPUs (AMD EPYC).", "PBEsol single points on r²SCAN's structures, in the DFT code (24 atoms): 28 s on 16 vCPUs (AMD EPYC).", "LDA search for the perfect crystal's volume, in the DFT code (12 atoms): 7 s on 8 vCPUs (AMD EPYC).", "LDA single points on r²SCAN's structures, in the DFT code (24 atoms): 54 s on 16 vCPUs (Intel Xeon 6975P-C)."]}